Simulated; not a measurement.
{"formula": "Cu2MoTe4", "space_group": "I-42m", "property": "infrared spectrum", "method": {"name": "r²SCAN+rVV10, from the harmonic vibrations at Γ and the Born charges, with the response to a field in r²SCAN", "program": "dft", "known_error": "In our tests of r²SCAN on 200 measured infrared and Raman lines of 41 crystals, half of the frequencies were within 1.6% and nine in ten within 7%, soft ones worst, but no intensity was compared with a measurement."}, "notes": ["By symmetry, the optical modes are 2A1 + B1, seen in Raman spectra alone; 3B2 + 5E, seen in both Raman and infrared spectra; and 2A2, seen in neither.", "Only a few kinds of bond are examined in naming a mode's motion, so it may also stretch others.", "The lines are at their harmonic, transverse frequencies. Stability away from Γ wasn't calculated. Intensities are areas, averaged over directions and for a mole of the formula as it's written. A relative one has the largest as 100, and is null where symmetry forbids the line. Brackets give the direction of the field that is absorbed. Only the main shares of the kinetic energy are given.", "The values leave out spin–orbit coupling.", "The remaining notes are on the crystal's structure and ground state.", "r²SCAN+rVV10 puts Cu's and Ag's filled d levels too high, so such a compound's gap is typically 0.6 to 1.1 eV too narrow, and can close."], "values": {"infrared_active_lines": 8, "strongest_line_cm-1": 276, "its_intensity_km_per_mol": 124, "total_intensity_km_per_mol": 182, "highest_polar_longitudinal_frequency_cm-1": 278, "lines": [{"frequency_cm-1": 63, "symmetry": "E (⊥ c)", "relative_intensity": 2, "raman_active": true, "kinetic_energy": "Te 83%, Cu 17%"}, {"frequency_cm-1": 72, "symmetry": "A2", "relative_intensity": null, "raman_active": false, "kinetic_energy": "Te 67%, Cu 33%"}, {"frequency_cm-1": 73, "symmetry": "B2 (∥ c)", "relative_intensity": 4, "raman_active": true, "kinetic_energy": "Te 83%, Mo 16%"}, {"frequency_cm-1": 102, "symmetry": "A1", "relative_intensity": null, "raman_active": true, "kinetic_energy": "Te 100%"}, {"frequency_cm-1": 110, "symmetry": "E (⊥ c)", "relative_intensity": 29, "raman_active": true, "kinetic_energy": "Te 79%"}, {"frequency_cm-1": 136, "symmetry": "B1", "relative_intensity": null, "raman_active": true, "kinetic_energy": "Te 100%"}, {"frequency_cm-1": 160, "symmetry": "E (⊥ c)", "relative_intensity": 0, "raman_active": true, "kinetic_energy": "Cu 76%", "motion": "stretches Cu–Te"}, {"frequency_cm-1": 179, "symmetry": "B2 (∥ c)", "relative_intensity": 0, "raman_active": true, "kinetic_energy": "Cu 77%", "motion": "stretches Cu–Te"}, {"frequency_cm-1": 183, "symmetry": "E (⊥ c)", "relative_intensity": 0, "raman_active": true, "kinetic_energy": "Cu 72%, Te 28%", "motion": "stretches Cu–Te"}, {"frequency_cm-1": 185, "symmetry": "A1", "relative_intensity": null, "raman_active": true, "kinetic_energy": "Te 100%"}, {"frequency_cm-1": 187, "symmetry": "A2", "relative_intensity": null, "raman_active": false, "kinetic_energy": "Cu 67%, Te 33%", "motion": "stretches Cu–Te"}, {"frequency_cm-1": 276, "symmetry": "E (⊥ c)", "relative_intensity": 100, "raman_active": true, "kinetic_energy": "Mo 66%, Te 27%", "motion": "stretches Mo–Te"}, {"frequency_cm-1": 277, "symmetry": "B2 (∥ c)", "relative_intensity": 10, "raman_active": true, "kinetic_energy": "Mo 60%, Te 35%", "motion": "stretches Mo–Te"}]}, "structure": {"cell": {"a": 5.726, "c": 11.769}, "sites": [["Cu", "4c", 0, 0.5, 0], ["Mo", "2a", 0, 0, 0], ["Te", "8i", 0.2514, 0.2514, 0.1331]], "relaxed_in": "r²SCAN+rVV10", "starting_structure": "a guess, made by putting other elements into a structure that a learned potential had relaxed, and scaling its cell"}, "ground_state": {"method": "r²SCAN+rVV10", "program": "dft", "energy_above_hull_meV_per_atom": 53, "magnetic_order": "none"}, "notes_on_the_results": {"notes": ["The Born charges, as means over directions and each element's atoms, are 0.04 for Cu, 1.28 for Mo and −0.34 for Te. A line's dipole needn't follow from the mean Born charges, since their principal values run from 0.67 to 1.58 for Mo and from −1.83 to 0.56 for Te."]}, "run_times": {"this_property": ["r²SCAN+rVV10 finite-difference Γ-point phonons with their ground state (7 atoms, 200 k-points): 50 s on 16 vCPUs (AMD EPYC).", "r²SCAN DFPT permittivity and Born charges with their ground state (7 atoms, 200 k-points, further k-points of its own for the field's response): 16 s on 16 vCPUs (AMD EPYC).", "Together these used 18 vCPU-minutes."]}}